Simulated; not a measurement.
{"material": "R3m BaTiO₃(11-20) on Cc BiScO₃(010)", "family": "junctions of semiconductors and insulators", "design": {"substrate": "BiScO3", "film": "BaTiO3 R3m", "fit": 1}, "method": "One abrupt interface between two stoichiometric slabs in vacuum, at 0 K, with the film strained to the substrate. Indices are on the axes of each space group's standard setting. Each crystal was relaxed beforehand in r²SCAN+rVV10 in VASP. The learned potential PET-MAD ranked its faces and endings, and with D3 chose the arrangement, and but for magnetic metals and some other magnets set the film's thinning and inner displacements and each slab's far face, which DFT holds as they are. r²SCAN+rVV10 in our DFT code (PAW, 480 eV, dipole correction) relaxed up to 6 Å on each side of the interface, and the same atoms of each slab alone, for up to three pairs of endings. The values are those of the pair with the highest work of separation less the cost of its two cuts, which is the potential's less what the bare slabs gain in DFT. That pair's bare substrate is then looked up in a table, made once beforehand, of the slabs that this library's calculations relaxed for the same cut of that face. The lowest in the same cell and on the same k-mesh is taken, unless one on another mesh, or in a smaller cell that tiles this one, is clearly lower. Any with more paired anions is passed over. The table's slab is run as it stands, in this cell and on this k-mesh, and here it's 0.11 J/m² lower than the search's own. So the work of separation, the substrate's bare levels and the dipole are that slab's. The bare film is the search's own, and may not be its lowest. The field that carries the joined cell's band edges to the interface is still fitted with the search's own slab. Band edges are those of the unstrained bulk crystals in HSE06, plus any spin–orbit shift, lined up by the atoms' potentials in each slab's middle, and followed to the interface along any field there. The spin–orbit shifts of BiScO₃ are HSE06's own, on that build. They're how far the whole zone's edges move, against the mean potential, when the coupling is turned on. The spin–orbit shifts of BaTiO₃ are from r²SCAN in VASP.", "check_against_measurements": {"summary": "The valence offsets were compared with published measurements on 103 pairs, whatever face was measured, and the conduction offsets on 40, many of them derived from measured gaps. They were 0.91 and 0.93 eV off (root mean square). Half of the valence offsets were within 0.38 eV, but 19 missed by over 1 eV, and the worst by 3.9 eV. Sorted afterwards, those with a face that is said to be made neutral by a partly filled plane, or with a warning of a field, did no better than predicting no change, and those with a gap of over 6 eV were about 1.2 eV off. The work and the dipole are unchecked. About a fifth of the library was added after this comparison: most of its magnets, ordered alloys and semimetals, every crystal of over 24 atoms, and those with Pr, Nd or a noble gas.", "properties": {"valence offset": {"bar": "missed, with a mean error in a change of 0.92 eV, against a bar of 0.35 and 1.76 for predicting no change", "least_change_taken_as_resolved": "0.95 eV"}, "conduction offset": {"bar": "missed, with a mean error in a change of 0.70 eV, against a bar of 0.35 and 1.42 for predicting no change", "least_change_taken_as_resolved": "0.95 eV"}}}, "warnings": ["Nothing tests how far the two crystals would react in time, or whether this interface could be grown. Other faces, endings or oxygen contents can give very different values."], "caution": "Some of these results are doubtful; see the notes after them.", "substrate": {"formula": "BiScO3", "space_group": "Cc", "lattice_lengths_A": [9.855, 5.791, 10.05], "face": "(010)", "cells_in_the_ending": 1, "outer_planes_before_relaxing": "O₄, Bi₂O₂ at 0.9 Å, Sc₄ at 1.3 Å, Bi₂O₂ at 1.7 Å", "on_the_relaxed_bare_face": "each element's outermost atom lies at a depth of 0.0 Å for Bi, 0.4 Å for O and 1.5 Å for Sc", "hse06_gap_eV": 3.52, "r2scan_rvv10_gap_without_spin_orbit_coupling_eV": 3.1, "spin_orbit_coupling_included": true, "bare_ionisation_energy_eV": 6.45, "bare_electron_affinity_eV": 2.93}, "film": {"formula": "BaTiO3", "space_group": "R3m", "lattice_lengths_A": [5.654, 5.654, 6.944], "face": "(11-20)", "cells_in_the_ending": 1, "outer_planes_before_relaxing": "O, BaTiO at 1.4 Å, O₂ at 2.8 Å (the cut goes through a plane of O₂, and leaves it partly filled, with O)", "on_the_relaxed_bare_face": "each element's outermost atom lies at a depth of 0.0 Å for O, 1.0 Å for Ba and 1.2 Å for Ti", "note": "The lattice lengths are the unstrained crystal's, and the bare levels the strained film's.", "hse06_gap_eV": 3.67, "r2scan_rvv10_gap_without_spin_orbit_coupling_eV": 2.6, "spin_orbit_coupling_included": true, "bare_ionisation_energy_eV": 6.95, "bare_electron_affinity_eV": 3.29}, "fit": "4 cells of BaTiO₃(11-20) on 1 of BiScO₃(010), with [1-100] along [100], in 94.0 Å² and 280 atoms; the film is strained by +3.2% and +0.5% in the plane and +0.0% along its normal", "values": {"valence_offset_eV": -0.45, "conduction_offset_eV": -0.3, "work_of_separation_J_per_m2": 1.85, "shortest_distance_across_A": 1.94, "interface_dipole_eV": 0.05, "alignment": "staggered (type II), with the lower conduction edge in BaTiO₃ and the higher valence edge in BiScO₃"}, "standard_errors": {}, "definitions": {"valence_offset_eV": "The film's valence edge less the substrate's.", "conduction_offset_eV": "The film's conduction edge less the substrate's.", "work_of_separation_J_per_m2": "The energy to part the interface into two relaxed slabs, with the film still strained.", "shortest_distance_across_A": "The shortest distance between an atom of the substrate and one of the film.", "interface_dipole_eV": "How far joining raises the film's levels against the substrate's, from where a common vacuum level puts them."}, "search": ["the learned potential PET-MAD, with D3's dispersion, relaxed 32 placings, and has a work of separation of 2.00 J/m² for this one, against its own bare slabs", "BiScO₃ ends, before relaxing and in one cell of its face, in O₄, Bi₂O₂ at 0.9 Å, Sc₄ at 1.3 Å, Bi₂O₂ at 1.7 Å", "BaTiO₃ ends, before relaxing and in one cell of its face, in O, BaTiO at 1.4 Å, O₂ at 2.8 Å (the cut goes through a plane of O₂, and leaves it partly filled, with O)"], "other_endings": [], "bonding": "shortest distance across 1.94 Å (Ti–O, the film's atom first); contacts within 1.17 times their covalent radii and 0.7 Å of both atoms' shortest: Ti–O 3.2 per nm² at 1.94–2.11 Å, O–Sc 4.3 per nm² at 2.04–2.18 Å, O–Bi 2.1 per nm² at 2.31–2.46 Å, Ba–O 4.3 per nm² at 2.46–2.84 Å", "structure": {"cell_A": [[9.855, 0.0, 0.0], [3.164, 9.539, 0.0], [0.0, 0.0, 53.76]], "symbols": "O O O O O O Bi Bi Sc Sc Sc Sc Bi Bi O O O O O O O O O O O O Bi Bi Sc Sc Sc Sc Bi Bi O O O O O O O O O O O O Bi Bi Sc Sc Sc Sc Bi Bi O O O O O O O O O O O O Bi Bi Sc Sc Sc Sc Bi Bi O O O O O O O O O O O O Bi Bi Sc Sc Sc Sc Bi Bi O O O O O O O O O O O O Bi Bi Sc Sc Sc Sc Bi Bi O O O O O O O O O O O O Bi Bi Sc Sc Sc Sc Bi Bi O O O O O O O Ba Ti O O O Ba Ti O O O Ba Ti O O O Ba Ti O O O Ba Ti O O O Ba Ti O O O Ba Ti O O O Ba Ti O O O Ba Ti O O O Ba Ti O O O Ba Ti O O O Ba Ti O O O Ba Ti O O O Ba Ti O O O Ba Ti O O O Ba Ti O O O Ba Ti O O O Ba Ti O O O Ba Ti O O O Ba Ti O O O Ba Ti O O O Ba Ti O O O Ba Ti O O O Ba Ti O O O Ba Ti O O O Ba Ti O O O Ba Ti O O O Ba Ti O O", "substrate_atoms": 140, "positions_from_the_learned_potential_A": [[7.74, 7.41, 7.01], [2.59, 7.51, 7.06], [5.26, 9.18, 7.37], [6.7, 0.19, 7.34], [3.4, 2.34, 7.81], [6.53, 4.52, 8.06], [7.87, 9.28, 7.86], [4.43, 7.35, 7.9], [4.74, 3.57, 8.52], [7.9, 6.06, 8.38], [1.8, 1.29, 8.46], [11.24, 8.62, 8.2], [7.83, 2.64, 8.6], [11.28, 4.93, 8.72], [9.55, 0.69, 8.7], [10.02, 6.95, 8.8], [3.65, 4.88, 9.54], [9.03, 4.47, 9.2], [5.85, 2.31, 9.6], [1.3, 2.96, 9.72], [3.16, 7.68, 9.79], [7.55, 7.34, 9.95], [10.59, 9.2, 10.22], [2.15, 0.26, 10.17], [8.32, 2.32, 10.76], [11.11, 5.44, 10.84], [9.8, 0.09, 10.76], [9.66, 7.33, 10.91], [9.81, 3.66, 11.17], [3.26, 6.06, 11.21], [6.54, 1.27, 11.26], [6.41, 8.46, 11.3], [3.12, 2.5, 11.54], [6.53, 4.78, 11.64], [4.63, 0.48, 11.65], [5.16, 6.8, 11.69], [8.57, 4.82, 12.44], [3.68, 4.45, 12.47], [1.12, 2.53, 12.48], [6.08, 2.87, 12.52], [7.66, 7.64, 12.85], [2.7, 7.3, 12.9], [5.27, 9.22, 12.91], [6.99, 0.05, 12.93], [3.53, 2.05, 13.74], [6.17, 5.29, 13.74], [4.95, 0.03, 13.78], [4.72, 7.3, 13.8], [4.84, 3.66, 14.11], [8.11, 6.05, 14.13], [1.6, 1.28, 14.14], [11.35, 8.43, 14.16], [8.06, 2.53, 14.47], [1.6, 4.8, 14.49], [9.52, 0.52, 14.53], [10.04, 6.82, 14.53], [3.64, 4.82, 15.34], [8.61, 4.45, 15.36], [6.05, 2.53, 15.37], [1.15, 2.87, 15.42], [2.73, 7.64, 15.75], [7.63, 7.3, 15.79], [10.19, 9.22, 15.8], [2.06, 0.05, 15.83], [8.46, 2.05, 16.63], [11.1, 5.29, 16.63], [0.02, 0.03, 16.68], [9.65, 7.3, 16.7], [9.77, 3.66, 17.0], [3.18, 6.05, 17.02], [6.53, 1.28, 17.04], [6.43, 8.43, 17.06], [3.14, 2.53, 17.36], [6.53, 4.8, 17.38], [4.59, 0.52, 17.43], [5.11, 6.82, 17.43], [8.57, 4.82, 18.23], [3.68, 4.45, 18.26], [1.12, 2.53, 18.27], [6.08, 2.87, 18.31], [7.66, 7.64, 18.64], [2.7, 7.3, 18.69], [5.27, 9.22, 18.7], [6.99, 0.05, 18.72], [3.53, 2.05, 19.53], [6.17, 5.29, 19.53], [4.95, 0.03, 19.58], [4.72, 7.3, 19.59], [4.84, 3.66, 19.9], [8.11, 6.05, 19.92], [1.6, 1.28, 19.93], [11.35, 8.43, 19.95], [8.06, 2.53, 20.26], [1.6, 4.8, 20.28], [9.52, 0.52, 20.32], [10.04, 6.82, 20.33], [3.64, 4.82, 21.13], [8.61, 4.45, 21.15], [6.05, 2.53, 21.16], [1.15, 2.87, 21.21], [2.79, 7.62, 21.49], [7.62, 7.24, 21.62], [10.26, 9.21, 21.61], [5.25, 9.53, 21.56], [8.43, 2.11, 22.45], [11.09, 5.32, 22.4], [3.2, 9.51, 22.48], [9.66, 7.27, 22.46], [9.76, 3.68, 22.77], [3.16, 6.07, 22.83], [6.52, 1.27, 22.82], [6.4, 8.42, 22.82], [3.15, 2.57, 23.2], [6.52, 4.75, 23.13], [4.75, 0.21, 23.27], [5.14, 6.72, 23.2], [8.56, 5.02, 23.82], [3.6, 4.47, 24.12], [1.18, 2.68, 24.11], [5.95, 2.84, 24.09], [7.13, 7.61, 24.81], [2.67, 7.41, 24.34], [5.06, 9.23, 24.26], [7.14, 0.34, 24.58], [3.56, 1.99, 25.26], [6.22, 5.16, 25.4], [8.25, 9.4, 25.43], [4.92, 7.31, 25.32], [4.8, 3.67, 25.68], [8.22, 5.94, 25.65], [1.64, 1.18, 25.67], [11.43, 8.44, 25.62], [7.97, 2.11, 26.03], [1.56, 4.53, 26.1], [9.54, 0.6, 25.93], [9.62, 7.47, 25.79], [3.7, 4.89, 27.21], [9.25, 4.22, 26.3], [7.25, 0.43, 27.35], [1.37, 2.64, 27.01], [8.73, 5.04, 46.75], [9.56, 7.41, 45.69], [9.5, 4.07, 45.54], [11.28, 4.87, 45.61], [8.81, 4.93, 44.11], [10.52, 2.47, 44.26], [11.26, 5.04, 42.76], [1.43, 1.58, 42.81], [9.54, 7.31, 42.81], [10.48, 2.53, 41.4], [8.81, 4.91, 41.36], [9.57, 7.45, 39.97], [9.62, 3.99, 39.97], [11.21, 4.93, 39.97], [8.81, 4.91, 38.58], [10.48, 2.52, 38.53], [11.25, 5.06, 37.14], [1.44, 1.6, 37.14], [9.54, 7.31, 37.14], [10.48, 2.53, 35.75], [8.81, 4.91, 35.7], [9.57, 7.45, 34.31], [9.62, 3.99, 34.31], [11.21, 4.93, 34.31], [8.81, 4.94, 32.93], [10.47, 2.55, 32.92], [11.2, 5.07, 31.4], [1.41, 1.59, 31.57], [9.55, 7.36, 31.45], [10.56, 2.47, 30.2], [8.75, 5.02, 30.08], [9.72, 7.63, 28.63], [9.18, 4.42, 28.32], [10.99, 5.11, 28.32], [8.13, 5.85, 27.69], [11.98, 7.42, 46.75], [9.65, 0.26, 45.69], [2.9, 6.46, 45.54], [4.68, 7.26, 45.61], [12.07, 7.32, 44.11], [3.92, 4.85, 44.26], [4.66, 7.42, 42.76], [4.69, 3.97, 42.81], [9.63, 0.16, 42.81], [3.88, 4.91, 41.4], [12.06, 7.29, 41.36], [9.67, 0.29, 39.97], [3.02, 6.37, 39.97], [4.61, 7.31, 39.97], [12.06, 7.3, 38.58], [3.88, 4.91, 38.53], [4.65, 7.45, 37.14], [4.69, 3.99, 37.14], [9.63, 0.16, 37.14], [3.88, 4.91, 35.75], [12.06, 7.29, 35.7], [9.67, 0.29, 34.31], [3.02, 6.37, 34.31], [4.61, 7.31, 34.31], [12.05, 7.31, 32.92], [3.86, 4.93, 32.9], [4.61, 7.4, 31.51], [4.64, 3.96, 31.55], [9.67, 0.14, 31.52], [3.79, 4.86, 30.15], [12.1, 7.29, 29.98], [9.68, 0.4, 28.67], [3.05, 6.4, 28.51], [4.74, 7.26, 28.69], [12.22, 7.49, 27.28], [2.22, 0.27, 46.75], [3.05, 2.64, 45.69], [6.16, 8.84, 45.54], [4.77, 0.1, 45.61], [2.3, 0.16, 44.11], [7.17, 7.24, 44.26], [4.75, 0.27, 42.76], [7.94, 6.35, 42.81], [3.03, 2.54, 42.81], [7.14, 7.3, 41.4], [2.3, 0.14, 41.36], [3.06, 2.68, 39.97], [6.27, 8.76, 39.97], [4.7, 0.16, 39.97], [2.3, 0.14, 38.58], [7.14, 7.29, 38.53], [4.74, 0.29, 37.14], [7.95, 6.37, 37.14], [3.03, 2.54, 37.14], [7.14, 7.3, 35.75], [2.3, 0.14, 35.7], [3.06, 2.68, 34.31], [6.27, 8.76, 34.31], [4.7, 0.16, 34.31], [2.3, 0.13, 32.93], [7.13, 7.32, 32.82], [4.75, 0.3, 31.53], [7.95, 6.38, 31.41], [3.09, 2.51, 31.55], [7.14, 7.38, 30.02], [2.27, 0.15, 30.02], [3.07, 2.65, 28.8], [6.16, 8.67, 28.78], [4.74, 0.19, 28.68], [5.58, 9.38, 27.19], [5.47, 2.65, 46.75], [6.3, 5.03, 45.69], [6.25, 1.69, 45.54], [8.03, 2.49, 45.61], [5.56, 2.55, 44.11], [7.26, 0.08, 44.26], [8.01, 2.65, 42.76], [11.2, 8.74, 42.81], [6.29, 4.93, 42.81], [7.23, 0.14, 41.4], [5.55, 2.52, 41.36], [6.32, 5.06, 39.97], [6.36, 1.6, 39.97], [7.96, 2.54, 39.97], [5.55, 2.53, 38.58], [7.23, 0.14, 38.53], [7.99, 2.68, 37.14], [11.2, 8.76, 37.14], [6.28, 4.93, 37.14], [7.23, 0.14, 35.75], [5.55, 2.52, 35.7], [6.32, 5.06, 34.31], [6.36, 1.6, 34.31], [7.96, 2.54, 34.31], [5.56, 2.55, 32.93], [7.23, 0.16, 32.87], [8.0, 2.74, 31.4], [11.21, 8.77, 31.5], [6.24, 4.95, 31.47], [7.28, 0.24, 30.12], [5.62, 2.54, 30.02], [6.05, 4.93, 28.71], [6.15, 1.41, 28.6], [8.17, 2.83, 28.37], [5.6, 2.57, 27.26]], "relaxed_positions_A": [[7.74, 7.41, 7.01], [2.59, 7.51, 7.06], [5.26, 9.18, 7.37], [6.7, 0.19, 7.34], [3.4, 2.34, 7.81], [6.53, 4.52, 8.06], [7.87, 9.28, 7.86], [4.43, 7.35, 7.9], [4.74, 3.57, 8.52], [7.9, 6.06, 8.38], [1.8, 1.29, 8.46], [11.24, 8.62, 8.2], [7.83, 2.64, 8.6], [11.28, 4.93, 8.72], [9.55, 0.69, 8.7], [10.02, 6.95, 8.8], [3.65, 4.88, 9.54], [9.03, 4.47, 9.2], [5.85, 2.31, 9.6], [1.3, 2.96, 9.72], [3.16, 7.68, 9.79], [7.55, 7.34, 9.95], [10.59, 9.2, 10.22], [2.15, 0.26, 10.17], [8.32, 2.32, 10.76], [11.11, 5.44, 10.84], [9.8, 0.09, 10.76], [9.66, 7.33, 10.91], [9.81, 3.66, 11.17], [3.26, 6.06, 11.21], [6.54, 1.27, 11.26], [6.41, 8.46, 11.3], [3.12, 2.5, 11.54], [6.53, 4.78, 11.64], [4.63, 0.48, 11.65], [5.16, 6.8, 11.69], [8.57, 4.82, 12.44], [3.68, 4.45, 12.47], [1.12, 2.53, 12.48], [6.08, 2.87, 12.52], [7.66, 7.64, 12.85], [2.7, 7.3, 12.9], [5.27, 9.22, 12.91], [6.99, 0.05, 12.93], [3.53, 2.05, 13.74], [6.17, 5.29, 13.74], [4.95, 0.03, 13.78], [4.72, 7.3, 13.8], [4.84, 3.66, 14.11], [8.11, 6.05, 14.13], [1.6, 1.28, 14.14], [11.35, 8.43, 14.16], [8.06, 2.53, 14.47], [1.6, 4.8, 14.49], [9.52, 0.52, 14.53], [10.04, 6.82, 14.53], [3.64, 4.82, 15.34], [8.61, 4.45, 15.36], [6.05, 2.53, 15.37], [1.15, 2.87, 15.42], [2.73, 7.64, 15.75], [7.63, 7.3, 15.79], [10.19, 9.22, 15.8], [2.06, 0.05, 15.83], [8.46, 2.05, 16.63], [11.1, 5.29, 16.63], [0.02, 0.03, 16.68], [9.65, 7.3, 16.7], [9.77, 3.66, 17.0], [3.18, 6.05, 17.02], [6.53, 1.28, 17.04], [6.43, 8.43, 17.06], [3.14, 2.53, 17.36], [6.53, 4.8, 17.38], [4.59, 0.52, 17.43], [5.11, 6.82, 17.43], [8.57, 4.82, 18.23], [3.68, 4.45, 18.26], [1.12, 2.53, 18.27], [6.08, 2.87, 18.31], [7.66, 7.64, 18.64], [2.7, 7.3, 18.69], [5.27, 9.22, 18.7], [6.99, 0.05, 18.72], [3.53, 2.05, 19.53], [6.17, 5.29, 19.53], [4.95, 0.03, 19.58], [4.72, 7.3, 19.59], [4.84, 3.66, 19.9], [8.11, 6.05, 19.92], [1.6, 1.28, 19.93], [11.35, 8.43, 19.95], [8.06, 2.53, 20.26], [1.6, 4.8, 20.28], [9.52, 0.52, 20.32], [10.04, 6.82, 20.33], [3.64, 4.82, 21.13], [8.61, 4.45, 21.15], [6.05, 2.53, 21.16], [1.15, 2.87, 21.21], [2.78, 7.62, 21.51], [7.62, 7.24, 21.62], [10.25, 9.21, 21.61], [5.24, 9.54, 21.57], [8.43, 2.11, 22.45], [11.08, 5.32, 22.4], [3.2, 9.52, 22.48], [9.66, 7.27, 22.45], [9.77, 3.68, 22.78], [3.15, 6.07, 22.83], [6.52, 1.28, 22.81], [6.4, 8.42, 22.82], [3.16, 2.56, 23.2], [6.51, 4.76, 23.14], [4.74, 0.22, 23.27], [5.13, 6.73, 23.21], [8.55, 5.0, 23.83], [3.58, 4.46, 24.14], [1.19, 2.65, 24.09], [5.94, 2.84, 24.08], [7.13, 7.61, 24.81], [2.67, 7.41, 24.35], [5.07, 9.23, 24.27], [7.15, 0.34, 24.58], [3.57, 1.98, 25.26], [6.22, 5.15, 25.4], [8.22, 9.43, 25.42], [4.91, 7.32, 25.32], [4.8, 3.67, 25.7], [8.22, 5.94, 25.65], [1.64, 1.19, 25.67], [11.41, 8.43, 25.64], [7.96, 2.09, 26.03], [1.57, 4.56, 26.12], [9.54, 0.61, 25.95], [9.62, 7.46, 25.81], [3.69, 4.88, 27.21], [9.26, 4.22, 26.32], [7.25, 0.42, 27.35], [1.39, 2.67, 27.0], [8.73, 5.04, 46.75], [9.56, 7.41, 45.69], [9.5, 4.07, 45.54], [11.28, 4.87, 45.6], [8.81, 4.93, 44.1], [10.52, 2.46, 44.25], [11.26, 5.04, 42.76], [1.43, 1.58, 42.81], [9.55, 7.31, 42.81], [10.48, 2.52, 41.4], [8.81, 4.91, 41.36], [9.58, 7.45, 39.96], [9.62, 3.98, 39.96], [11.21, 4.93, 39.96], [8.81, 4.91, 38.57], [10.48, 2.52, 38.53], [11.25, 5.06, 37.14], [1.44, 1.6, 37.14], [9.54, 7.31, 37.14], [10.48, 2.52, 35.74], [8.81, 4.91, 35.7], [9.58, 7.45, 34.31], [9.62, 3.98, 34.31], [11.21, 4.93, 34.31], [8.81, 4.94, 32.92], [10.47, 2.55, 32.92], [11.19, 5.07, 31.4], [1.41, 1.59, 31.57], [9.55, 7.36, 31.45], [10.56, 2.47, 30.19], [8.74, 5.03, 30.08], [9.71, 7.62, 28.63], [9.18, 4.41, 28.3], [11.0, 5.12, 28.32], [8.12, 5.85, 27.69], [11.98, 7.42, 46.75], [9.65, 0.25, 45.69], [2.9, 6.45, 45.54], [4.68, 7.25, 45.6], [12.07, 7.32, 44.1], [3.92, 4.85, 44.25], [4.66, 7.42, 42.76], [4.69, 3.97, 42.81], [9.64, 0.16, 42.81], [3.88, 4.91, 41.4], [12.07, 7.29, 41.36], [9.67, 0.29, 39.96], [3.02, 6.37, 39.96], [4.61, 7.31, 39.96], [12.06, 7.29, 38.57], [3.88, 4.91, 38.53], [4.65, 7.45, 37.14], [4.69, 3.98, 37.14], [9.63, 0.16, 37.14], [3.88, 4.91, 35.74], [12.07, 7.29, 35.7], [9.67, 0.29, 34.31], [3.02, 6.37, 34.31], [4.61, 7.31, 34.31], [12.05, 7.31, 32.91], [3.86, 4.93, 32.9], [4.62, 7.4, 31.52], [4.64, 3.96, 31.54], [9.67, 0.14, 31.52], [3.78, 4.86, 30.15], [12.1, 7.29, 29.99], [9.69, 0.41, 28.67], [3.06, 6.4, 28.53], [4.74, 7.26, 28.7], [12.22, 7.49, 27.29], [2.22, 0.27, 46.75], [3.05, 2.64, 45.69], [6.16, 8.84, 45.54], [4.77, 0.1, 45.6], [2.3, 0.16, 44.1], [7.17, 7.23, 44.25], [4.75, 0.27, 42.76], [7.94, 6.35, 42.81], [3.04, 2.54, 42.81], [7.14, 7.29, 41.4], [2.3, 0.14, 41.36], [3.07, 2.68, 39.96], [6.27, 8.75, 39.96], [4.7, 0.16, 39.96], [2.3, 0.14, 38.57], [7.14, 7.29, 38.53], [4.74, 0.29, 37.14], [7.95, 6.37, 37.14], [3.03, 2.54, 37.14], [7.14, 7.29, 35.74], [2.3, 0.14, 35.7], [3.07, 2.68, 34.31], [6.27, 8.75, 34.31], [4.7, 0.16, 34.31], [2.3, 0.13, 32.93], [7.13, 7.32, 32.83], [4.76, 0.29, 31.54], [7.96, 6.37, 31.41], [3.09, 2.51, 31.56], [7.14, 7.38, 30.03], [2.27, 0.15, 30.03], [3.07, 2.63, 28.8], [6.17, 8.67, 28.79], [4.75, 0.19, 28.69], [5.59, 9.39, 27.2], [5.47, 2.65, 46.75], [6.3, 5.02, 45.69], [6.25, 1.69, 45.54], [8.03, 2.48, 45.6], [5.56, 2.55, 44.1], [7.26, 0.08, 44.25], [8.01, 2.65, 42.76], [11.2, 8.74, 42.81], [6.29, 4.93, 42.81], [7.23, 0.14, 41.4], [5.56, 2.52, 41.36], [6.32, 5.06, 39.96], [6.37, 1.6, 39.96], [7.96, 2.54, 39.96], [5.56, 2.52, 38.57], [7.23, 0.14, 38.53], [7.99, 2.68, 37.14], [11.2, 8.75, 37.14], [6.28, 4.93, 37.14], [7.23, 0.14, 35.74], [5.56, 2.52, 35.7], [6.32, 5.06, 34.31], [6.37, 1.6, 34.31], [7.96, 2.54, 34.31], [5.56, 2.56, 32.93], [7.23, 0.16, 32.87], [8.01, 2.74, 31.4], [11.21, 8.76, 31.5], [6.24, 4.95, 31.47], [7.29, 0.25, 30.12], [5.61, 2.54, 30.04], [6.05, 4.92, 28.72], [6.17, 1.41, 28.62], [8.17, 2.81, 28.37], [5.6, 2.57, 27.27]], "largest_force_eV_per_A": 0.021}, "notes_on_the_results": {"warnings": ["In the slab of BaTiO₃, the elements' potentials have shifted from the bulk's by amounts that differ by 0.48 eV, and their mean places its edges.", "BaTiO₃'s bare levels, and so the dipole, are those of its partly filled plane, and may be far from a real surface's. So may the line-up, where the crystals hardly bond.", "The joined cell has rearranged, moving an atom of O in BiScO₃ by 2.5 Å and an atom of O in BaTiO₃ by 1.3 Å, and another search could end elsewhere.", "Alone, the slab of BiScO₃ has rearranged, moving an atom of Bi by 1.7 Å. Its bare levels are that slab's, and the work is measured against it.", "The method joins the film to the table's slab again only where under 0.5 J/m² of work is left, so this joined cell is the search's own, and may not be the lowest. A lower one would have a higher work, and could have another line-up and dipole.", "The comparison with measurements had each search's own bare slabs and joined cell, so it doesn't test a work that is found this way.", "The comparison with measurements had no search of the whole zone, and took every spin–orbit shift from r²SCAN, so it doesn't test how the edges of BiScO₃ are found here."]}, "run_times": ["structure search with the learned potential PET-MAD and D3 (280 atoms): 1,175 s on 16 vCPUs (AMD EPYC).", "r²SCAN+rVV10 potentials and edges of a bulk crystal in our DFT code, 2 runs (5 to 20 atoms): 8 to 12 s each on 16 vCPUs (AMD EPYC, Intel Xeon).", "HSE06 band edges of a bulk crystal in our DFT code (20 atoms): 8 s on 60 vCPUs (AMD EPYC).", "HSE06 band edges of a bulk crystal in our DFT code (5 atoms): 6 s on 16 vCPUs (AMD EPYC).", "r²SCAN+rVV10 relaxation of a slab in our DFT code, 3 runs (140 to 280 atoms): 98 to 602 s each on 16 vCPUs (AMD EPYC).", "r²SCAN+rVV10 single point of a slab in our DFT code, 3 runs (140 to 280 atoms): 54 to 224 s each on 16 vCPUs (AMD EPYC, Intel Xeon).", "r²SCAN+rVV10 single point of the table's slab in our DFT code (140 atoms): 72 s on 16 vCPUs (AMD EPYC).", "HSE06 band edges of BiScO₃, at listed points and over the zone, in our DFT code (20 atoms): 48 s on 16 vCPUs (Intel Xeon).", "HSE06 band edges of BiScO₃ over the zone, without and with spin–orbit coupling, each started from r²SCAN, in our DFT code (20 atoms): 552 s on 16 vCPUs (Intel Xeon).", "HSE06 band edges of BaTiO₃, at listed points and over the zone, in our DFT code (5 atoms): 9 s on 16 vCPUs (AMD EPYC)."]}